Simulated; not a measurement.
{"material": "Fddd Sc₂Te₃(001) on R-3c AlF₃(10-14)", "family": "junctions of semiconductors and insulators", "design": {"substrate": "AlF3", "film": "Sc2Te3", "fit": 1}, "method": "One abrupt interface between two stoichiometric slabs in vacuum, at 0 K, with the film strained to the substrate. Indices are on the axes of each space group's standard setting. Each crystal was relaxed beforehand in r²SCAN+rVV10 in VASP. The learned potential PET-MAD ranked its faces and endings, and with D3 chose the arrangement, and but for magnetic metals and some other magnets set the film's thinning and inner displacements and each slab's far face, which DFT holds as they are. r²SCAN+rVV10 in our DFT code (PAW, 480 eV, dipole correction) relaxed up to 6 Å on each side of the interface, and the same atoms of each slab alone, for up to three pairs of endings. The values are those of the pair with the highest work of separation less the cost of its two cuts, which is the potential's less what the bare slabs gain in DFT. Band edges are those of the unstrained bulk crystals in HSE06, plus any spin–orbit shift from r²SCAN in VASP, lined up by the atoms' potentials in each slab's middle, and followed to the interface along any field there.", "check_against_measurements": {"summary": "The valence offsets were compared with published measurements on 103 pairs, whatever face was measured, and the conduction offsets on 40, many of them derived from measured gaps. They were 0.91 and 0.93 eV off (root mean square). Half of the valence offsets were within 0.38 eV, but 19 missed by over 1 eV, and the worst by 3.9 eV. Sorted afterwards, those with a face that is said to be made neutral by a partly filled plane, or with a warning of a field, did no better than predicting no change, and those with a gap of over 6 eV were about 1.2 eV off. The work and the dipole are unchecked. About a fifth of the library was added after this comparison: most of its magnets, ordered alloys and semimetals, every crystal of over 24 atoms, and those with Pr, Nd or a noble gas.", "properties": {"valence offset": {"bar": "missed, with a mean error in a change of 0.92 eV, against a bar of 0.35 and 1.76 for predicting no change", "least_change_taken_as_resolved": "0.95 eV"}, "conduction offset": {"bar": "missed, with a mean error in a change of 0.70 eV, against a bar of 0.35 and 1.42 for predicting no change", "least_change_taken_as_resolved": "0.95 eV"}}}, "known_limit": "Our DFT code often warns that a k-mesh, which is shifted off Γ, lacks the crystal's symmetry. For 107 bulk crystals with that warning, the HSE06 gaps were within 0.1 eV of VASP's. Its effect on the slabs is untested.", "warnings": ["Nothing tests how far the two crystals would react in time, or whether this interface could be grown. Other faces, endings or oxygen contents can give very different values."], "caution": "Some of these results are doubtful; see the notes after them.", "substrate": {"formula": "AlF3", "space_group": "R-3c", "lattice_lengths_A": [4.795, 4.795, 12.48], "face": "(10-14)", "cells_in_the_ending": 1, "outer_planes_before_relaxing": "F₂, Al₂F₂ at 1.0 Å, F₂ at 2.0 Å, F₂ at 2.5 Å", "on_the_relaxed_bare_face": "each element's outermost atom lies at a depth of 0.0 Å for F and 1.5 Å for Al", "hse06_gap_eV": 10.75, "r2scan_rvv10_gap_without_spin_orbit_coupling_eV": 9.22, "spin_orbit_coupling_included": false, "bare_ionisation_energy_eV": 14.1, "bare_electron_affinity_eV": 3.36}, "film": {"formula": "Sc2Te3", "space_group": "Fddd", "lattice_lengths_A": [8.261, 11.688, 24.725], "face": "(001)", "cells_in_the_ending": 1, "outer_planes_before_relaxing": "ScTe₂, Sc₂Te₂ at 2.1 Å", "on_the_relaxed_bare_face": "each element's outermost atom lies at a depth of 0.0 Å for Te and 0.5 Å for Sc", "note": "The lattice lengths are the unstrained crystal's, and the bare levels the strained film's.", "hse06_gap_eV": 0.33, "r2scan_rvv10_gap_without_spin_orbit_coupling_eV": 0.25, "spin_orbit_coupling_included": true, "bare_ionisation_energy_eV": 4.78, "bare_electron_affinity_eV": 4.45}, "fit": "2 cells of Sc₂Te₃(001) on 3 of AlF₃(10-14), with [100] along [3-2-1-1], in 99.6 Å² and 272 atoms; the film is strained by +2.7% and +0.5% in the plane and −0.7% along its normal", "values": {"valence_offset_eV": 7.85, "conduction_offset_eV": -2.56, "work_of_separation_J_per_m2": 0.83, "shortest_distance_across_A": 2.14, "interface_dipole_eV": -1.47, "alignment": "straddling (type I), with the lower conduction edge in Sc₂Te₃ and the higher valence edge in Sc₂Te₃"}, "standard_errors": {"valence_offset_eV": 0.04, "conduction_offset_eV": 0.04, "interface_dipole_eV": 0.04}, "definitions": {"valence_offset_eV": "The film's valence edge less the substrate's.", "conduction_offset_eV": "The film's conduction edge less the substrate's.", "work_of_separation_J_per_m2": "The energy to part the interface into two relaxed slabs, with the film still strained.", "shortest_distance_across_A": "The shortest distance between an atom of the substrate and one of the film.", "interface_dipole_eV": "How far joining raises the film's levels against the substrate's, from where a common vacuum level puts them.", "standard_errors": "Rough allowances for tied endings, a field in a slab, charge in r²SCAN's bands or a semimetal's gap on the k-mesh. They aren't statistical, and leave out the method's own error."}, "search": ["the learned potential PET-MAD, with D3's dispersion, relaxed 30 placings of 3 pairs of endings, and has a work of separation of 0.85 J/m² for this one", "AlF₃ ends, before relaxing and in one cell of its face, in F₂, Al₂F₂ at 1.0 Å, F₂ at 2.0 Å, F₂ at 2.5 Å", "Sc₂Te₃ ends, before relaxing and in one cell of its face, in ScTe₂, Sc₂Te₂ at 2.1 Å"], "other_endings": ["in the same DFT with AlF₃ ending in F, F at 0.5 Å, Al₂F₂ at 1.5 Å, F₂ at 2.5 Å (the cut goes through a plane of F₂, and leaves it partly filled, with F), which ranks 0.00 J/m² behind: valence offset +7.77 eV, conduction offset −2.65 eV, dipole −1.56 eV and work of separation 0.83 J/m², with a bare ionisation energy of 14.10 eV for AlF₃ and Sc–F nearest across (its joined cell's furthest atom, of F, moved 2.71 Å; less sure, for a rearranged joined cell and a rearranged bare slab)", "in the same DFT with AlF₃ ending in F₂, Al₂F₂ at 1.5 Å, F₂ at 2.5 Å, F₂ at 3.0 Å, which ranks 0.04 J/m² behind: valence offset +7.84 eV, conduction offset −2.57 eV, dipole −1.45 eV and work of separation 0.79 J/m², with a bare ionisation energy of 14.07 eV for AlF₃ and Sc–F nearest across (its joined cell's furthest atom, of F, moved 2.68 Å; less sure, for a rearranged joined cell and a rearranged bare slab)", "another pair of endings ties with the first, in this ranking or in the potential's alone, so its values could have come first"], "bonding": "shortest distance across 2.14 Å (Sc–F, the film's atom first); contacts within 1.17 times their covalent radii and 0.7 Å of both atoms' shortest: Sc–F 6.0 per nm² at 2.14–2.23 Å, Te–Al 3.0 per nm² at 2.72–2.95 Å", "structure": {"cell_A": [[4.795, 6.925, 0.0], [-9.59, 6.925, 0.0], [0.0, 0.0, 57.6]], "symbols": "F F Al Al F F F F F F Al Al F F F F F F Al Al F F F F F F Al Al F F F F F F Al Al F F F F F F Al Al F F F F F F Al Al F F F F F F Al Al F F F F F F Al Al F F F F F F Al Al F F F F F F Al Al F F F F F F Al Al F F F F F F Al Al F F F F F F Al Al F F F F F F Al Al F F F F F F Al Al F F F F F F Al Al F F F F F F Al Al F F F F F F Al Al F F F F F F Al Al F F F F F F Al Al F F F F F F Al Al F F F F F F Al Al F F F F F F Al Al F F F F Te Te Sc Sc Te Te Sc Sc Te Te Te Te Sc Sc Te Te Sc Sc Te Te Te Te Sc Sc Te Te Sc Sc Te Te Te Te Sc Sc Te Te Sc Sc Te Te Te Te Sc Sc Te Te Sc Sc Te Te Te Te Sc Sc Te Te Sc Sc Te Te Te Te Sc Sc Te Te Sc Sc Te Te Te Te Sc Sc Te Te Sc Sc Te Te", "substrate_atoms": 192, "positions_from_the_learned_potential_A": [[-6.47, 4.71, 6.81], [-3.16, 8.19, 6.83], [-2.44, 7.96, 8.3], [-2.36, 11.42, 8.3], [-1.9, 9.68, 8.4], [-7.68, 6.22, 8.4], [-3.87, 11.0, 9.16], [-0.92, 7.55, 9.16], [-3.39, 8.26, 9.77], [-6.2, 4.8, 9.76], [-4.77, 4.33, 10.72], [-0.02, 7.79, 10.73], [-4.29, 13.0, 10.75], [-0.5, 9.53, 10.75], [-1.47, 7.37, 11.69], [-3.32, 10.84, 11.69], [-5.73, 4.59, 12.24], [-3.86, 8.05, 12.24], [-2.4, 7.64, 13.22], [-2.4, 11.1, 13.22], [-1.91, 9.37, 13.22], [-7.68, 5.91, 13.22], [-3.84, 10.69, 14.22], [-0.96, 7.23, 14.22], [-3.35, 7.9, 14.72], [-1.44, 11.37, 14.72], [-4.8, 4.03, 15.72], [0.0, 7.5, 15.72], [-4.31, 12.69, 15.72], [-0.48, 9.23, 15.72], [-1.44, 7.09, 16.71], [-3.35, 10.55, 16.71], [-5.75, 4.3, 17.21], [-3.84, 7.76, 17.21], [-2.4, 7.35, 18.21], [-2.4, 10.82, 18.21], [-1.91, 9.08, 18.21], [-7.68, 5.62, 18.21], [-3.84, 10.41, 19.2], [-0.96, 6.95, 19.2], [-3.35, 7.62, 19.71], [-1.44, 11.08, 19.71], [-4.8, 3.75, 20.7], [0.0, 7.21, 20.7], [-4.31, 12.4, 20.7], [-0.48, 8.94, 20.7], [-6.24, 6.8, 21.68], [-3.38, 10.24, 21.75], [-0.96, 10.91, 22.23], [-3.89, 7.46, 22.27], [-2.45, 7.03, 23.22], [-2.41, 10.56, 23.2], [-2.03, 8.79, 23.29], [-2.89, 12.27, 23.15], [-3.8, 10.36, 24.36], [-5.73, 6.63, 24.15], [-3.3, 7.13, 24.84], [-1.44, 10.84, 24.7], [-0.08, 10.32, 25.7], [-4.88, 6.91, 25.73], [-4.5, 12.15, 26.01], [-0.59, 8.61, 25.44], [-6.46, 6.99, 26.51], [-5.66, 10.23, 27.23], [3.12, 4.71, 6.81], [-7.95, 8.19, 6.83], [-7.24, 7.96, 8.3], [2.44, 4.5, 8.3], [-6.69, 9.68, 8.4], [1.91, 6.22, 8.4], [0.92, 4.08, 9.16], [-5.72, 7.55, 9.16], [-8.19, 8.26, 9.77], [-6.2, 11.72, 9.76], [-4.77, 11.26, 10.72], [-4.82, 7.79, 10.73], [0.5, 6.07, 10.75], [-5.3, 9.53, 10.75], [-6.27, 7.37, 11.69], [1.47, 3.91, 11.69], [-5.73, 11.52, 12.24], [-8.66, 8.05, 12.24], [-7.19, 7.64, 13.22], [2.4, 4.18, 13.22], [-6.71, 9.37, 13.22], [1.91, 5.91, 13.22], [0.96, 3.77, 14.22], [-5.75, 7.23, 14.22], [-8.15, 7.9, 14.72], [-6.24, 11.37, 14.72], [-4.8, 10.96, 15.72], [-4.8, 7.5, 15.72], [0.48, 5.76, 15.72], [-5.28, 9.23, 15.72], [-6.24, 7.09, 16.71], [1.44, 3.63, 16.71], [-5.75, 11.22, 17.21], [-8.63, 7.76, 17.21], [-7.19, 7.35, 18.21], [2.4, 3.89, 18.21], [-6.71, 9.08, 18.21], [1.91, 5.62, 18.21], [0.96, 3.48, 19.2], [-5.75, 6.95, 19.2], [-8.15, 7.62, 19.71], [-6.24, 11.08, 19.71], [-4.8, 10.67, 20.7], [-4.8, 7.21, 20.7], [0.48, 5.48, 20.7], [-5.28, 8.94, 20.7], [3.38, 6.78, 21.75], [1.48, 3.32, 21.63], [-5.74, 10.94, 22.23], [-8.64, 7.51, 22.21], [-7.19, 7.07, 23.17], [2.37, 3.61, 23.13], [-6.7, 8.81, 23.25], [1.88, 5.35, 23.18], [0.86, 3.22, 24.02], [3.75, 6.6, 24.38], [-8.19, 7.28, 24.66], [-6.32, 10.89, 24.66], [-4.97, 10.46, 25.67], [-9.54, 7.0, 25.77], [0.58, 5.19, 25.69], [-5.01, 8.7, 25.5], [-8.7, 7.38, 27.23], [1.76, 2.63, 26.16], [-1.68, 4.71, 6.81], [1.64, 8.19, 6.83], [2.35, 7.96, 8.3], [-2.36, 4.5, 8.3], [-1.9, 2.76, 8.4], [-2.89, 6.22, 8.4], [-3.87, 4.08, 9.16], [3.87, 7.55, 9.16], [1.4, 8.26, 9.77], [-1.4, 4.8, 9.76], [0.02, 4.33, 10.72], [-0.02, 0.87, 10.73], [-4.29, 6.07, 10.75], [-0.5, 2.61, 10.75], [3.32, 7.37, 11.69], [-3.32, 3.91, 11.69], [-0.93, 4.59, 12.24], [0.93, 8.05, 12.24], [2.4, 7.64, 13.22], [-2.4, 4.18, 13.22], [-1.91, 2.44, 13.22], [-2.88, 5.91, 13.22], [-3.84, 3.77, 14.22], [3.84, 7.23, 14.22], [1.44, 7.9, 14.72], [-1.44, 4.44, 14.72], [0.0, 4.03, 15.72], [-0.0, 0.57, 15.72], [-4.31, 5.76, 15.72], [-0.48, 2.3, 15.72], [3.35, 7.09, 16.71], [-3.35, 3.63, 16.71], [-0.96, 4.3, 17.21], [0.96, 7.76, 17.21], [2.4, 7.35, 18.21], [-2.4, 3.89, 18.21], [-1.91, 2.16, 18.21], [-2.88, 5.62, 18.21], [-3.84, 3.48, 19.2], [3.84, 6.95, 19.2], [1.44, 7.62, 19.71], [-1.44, 4.15, 19.71], [0.0, 3.75, 20.7], [-0.0, 0.29, 20.7], [-4.31, 5.48, 20.7], [-0.48, 2.02, 20.7], [-1.44, 6.83, 21.75], [-3.35, 3.33, 21.76], [-0.93, 4.02, 22.24], [0.96, 7.49, 22.24], [2.42, 7.07, 23.21], [-2.35, 3.6, 23.25], [-1.87, 1.86, 23.26], [-2.9, 5.3, 23.21], [-3.78, 3.22, 24.3], [-0.99, 6.52, 24.19], [1.47, 7.37, 24.76], [-1.39, 3.89, 24.83], [0.18, 3.39, 25.69], [0.01, 6.89, 25.55], [-4.5, 5.14, 25.89], [-0.59, 1.74, 25.68], [-0.43, 7.01, 27.2], [-3.7, 2.83, 26.88], [-0.68, 6.87, 50.79], [-5.79, 10.53, 50.79], [1.56, 5.24, 50.26], [-6.83, 8.7, 48.77], [0.31, 3.43, 48.57], [2.81, 7.06, 48.57], [-4.43, 12.17, 48.77], [1.56, 5.24, 46.59], [-5.65, 10.48, 46.67], [-0.82, 6.92, 46.67], [2.76, 6.94, 44.59], [0.36, 3.54, 44.59], [-4.43, 12.16, 44.58], [1.56, 5.24, 42.55], [-0.83, 6.97, 42.55], [-5.63, 10.43, 42.56], [-0.83, 1.77, 42.56], [-4.43, 12.16, 40.54], [0.34, 3.5, 40.52], [2.79, 6.98, 40.52], [-5.61, 10.44, 38.45], [-0.86, 6.96, 38.45], [-3.23, 8.7, 38.43], [-2.03, 5.24, 36.41], [2.76, 6.97, 36.42], [0.37, 3.51, 36.41], [0.36, 8.7, 36.42], [-0.84, 1.77, 34.4], [-0.84, 7.0, 34.38], [-5.63, 10.4, 34.38], [0.35, 3.42, 32.3], [2.73, 6.94, 32.4], [0.36, 8.71, 32.34], [-0.89, 1.63, 30.3], [-5.72, 10.36, 30.25], [-0.86, 6.93, 30.47], [1.59, 5.22, 30.32], [-7.04, 8.6, 27.92], [2.7, 6.89, 28.23], [0.12, 3.55, 28.45], [-7.87, 6.87, 50.79], [-3.39, 3.61, 50.79], [-5.63, 5.24, 50.26], [0.36, 8.7, 48.77], [-2.09, 10.35, 48.57], [-4.38, 7.06, 48.57], [-2.03, 5.24, 48.77], [-5.63, 5.24, 46.59], [-3.25, 3.55, 46.67], [-8.01, 6.92, 46.67], [-4.43, 6.94, 44.59], [-2.03, 10.46, 44.59], [-2.03, 5.24, 44.58], [-5.63, 5.24, 42.55], [-8.02, 6.97, 42.55], [-3.24, 3.51, 42.56], [-3.23, 8.7, 42.56], [-2.03, 5.24, 40.54], [-2.06, 10.43, 40.52], [-4.4, 6.98, 40.52], [-3.21, 3.51, 38.45], [-8.05, 6.96, 38.45], [-0.83, 1.78, 38.43], [-4.43, 12.16, 36.41], [-4.43, 6.97, 36.42], [-2.03, 10.44, 36.41], [-6.83, 8.7, 36.42], [-3.23, 8.7, 34.4], [-8.03, 7.0, 34.38], [-3.23, 3.48, 34.38], [-2.01, 10.47, 32.36], [-4.41, 7.04, 32.28], [-6.83, 8.69, 32.27], [-3.19, 8.85, 30.3], [-3.24, 3.49, 30.36], [-7.97, 6.97, 30.25], [-5.62, 5.24, 30.24], [0.36, 8.58, 28.53], [-4.25, 7.06, 28.41], [-1.93, 10.42, 28.1]], "relaxed_positions_A": [[-6.47, 4.71, 6.81], [-3.16, 8.19, 6.83], [-2.44, 7.96, 8.3], [-2.36, 11.42, 8.3], [-1.9, 9.68, 8.4], [-7.68, 6.22, 8.4], [-3.87, 11.0, 9.16], [-0.92, 7.55, 9.16], [-3.39, 8.26, 9.77], [-6.2, 4.8, 9.76], [-4.77, 4.33, 10.72], [-0.02, 7.79, 10.73], [-4.29, 13.0, 10.75], [-0.5, 9.53, 10.75], [-1.47, 7.37, 11.69], [-3.32, 10.84, 11.69], [-5.73, 4.59, 12.24], [-3.86, 8.05, 12.24], [-2.4, 7.64, 13.22], [-2.4, 11.1, 13.22], [-1.91, 9.37, 13.22], [-7.68, 5.91, 13.22], [-3.84, 10.69, 14.22], [-0.96, 7.23, 14.22], [-3.35, 7.9, 14.72], [-1.44, 11.37, 14.72], [-4.8, 4.03, 15.72], [0.0, 7.5, 15.72], [-4.31, 12.69, 15.72], [-0.48, 9.23, 15.72], [-1.44, 7.09, 16.71], [-3.35, 10.55, 16.71], [-5.75, 4.3, 17.21], [-3.84, 7.76, 17.21], [-2.4, 7.35, 18.21], [-2.4, 10.82, 18.21], [-1.91, 9.08, 18.21], [-7.68, 5.62, 18.21], [-3.84, 10.41, 19.2], [-0.96, 6.95, 19.2], [-3.35, 7.62, 19.71], [-1.44, 11.08, 19.71], [-4.8, 3.75, 20.7], [0.0, 7.21, 20.7], [-4.31, 12.4, 20.7], [-0.48, 8.94, 20.7], [-6.25, 6.84, 21.67], [-3.38, 10.25, 21.73], [-0.96, 10.9, 22.2], [-3.88, 7.46, 22.23], [-2.45, 7.04, 23.22], [-2.41, 10.56, 23.2], [-2.04, 8.79, 23.26], [-2.87, 12.28, 23.11], [-3.81, 10.38, 24.31], [-5.72, 6.64, 24.14], [-3.29, 7.11, 24.82], [-1.45, 10.84, 24.68], [-0.1, 10.32, 25.72], [-4.87, 6.91, 25.73], [-4.51, 12.14, 25.99], [-0.59, 8.61, 25.4], [-6.45, 7.05, 26.47], [-5.66, 10.2, 27.2], [3.12, 4.71, 6.81], [-7.95, 8.19, 6.83], [-7.24, 7.96, 8.3], [2.44, 4.5, 8.3], [-6.69, 9.68, 8.4], [1.91, 6.22, 8.4], [0.92, 4.08, 9.16], [-5.72, 7.55, 9.16], [-8.19, 8.26, 9.77], [-6.2, 11.72, 9.76], [-4.77, 11.26, 10.72], [-4.82, 7.79, 10.73], [0.5, 6.07, 10.75], [-5.3, 9.53, 10.75], [-6.27, 7.37, 11.69], [1.47, 3.91, 11.69], [-5.73, 11.52, 12.24], [-8.66, 8.05, 12.24], [-7.19, 7.64, 13.22], [2.4, 4.18, 13.22], [-6.71, 9.37, 13.22], [1.91, 5.91, 13.22], [0.96, 3.77, 14.22], [-5.75, 7.23, 14.22], [-8.15, 7.9, 14.72], [-6.24, 11.37, 14.72], [-4.8, 10.96, 15.72], [-4.8, 7.5, 15.72], [0.48, 5.76, 15.72], [-5.28, 9.23, 15.72], [-6.24, 7.09, 16.71], [1.44, 3.63, 16.71], [-5.75, 11.22, 17.21], [-8.63, 7.76, 17.21], [-7.19, 7.35, 18.21], [2.4, 3.89, 18.21], [-6.71, 9.08, 18.21], [1.91, 5.62, 18.21], [0.96, 3.48, 19.2], [-5.75, 6.95, 19.2], [-8.15, 7.62, 19.71], [-6.24, 11.08, 19.71], [-4.8, 10.67, 20.7], [-4.8, 7.21, 20.7], [0.48, 5.48, 20.7], [-5.28, 8.94, 20.7], [3.38, 6.81, 21.73], [1.49, 3.34, 21.61], [-5.75, 10.94, 22.2], [-8.62, 7.5, 22.19], [-7.19, 7.07, 23.19], [2.35, 3.62, 23.14], [-6.73, 8.82, 23.23], [1.88, 5.36, 23.16], [0.85, 3.25, 24.01], [3.75, 6.6, 24.36], [-8.22, 7.26, 24.64], [-6.31, 10.88, 24.64], [-4.97, 10.45, 25.66], [-9.56, 7.0, 25.79], [0.56, 5.2, 25.65], [-4.97, 8.71, 25.45], [-8.69, 7.37, 27.22], [1.76, 2.61, 26.13], [-1.68, 4.71, 6.81], [1.64, 8.19, 6.83], [2.35, 7.96, 8.3], [-2.36, 4.5, 8.3], [-1.9, 2.76, 8.4], [-2.89, 6.22, 8.4], [-3.87, 4.08, 9.16], [3.87, 7.55, 9.16], [1.4, 8.26, 9.77], [-1.4, 4.8, 9.76], [0.02, 4.33, 10.72], [-0.02, 0.87, 10.73], [-4.29, 6.07, 10.75], [-0.5, 2.61, 10.75], [3.32, 7.37, 11.69], [-3.32, 3.91, 11.69], [-0.93, 4.59, 12.24], [0.93, 8.05, 12.24], [2.4, 7.64, 13.22], [-2.4, 4.18, 13.22], [-1.91, 2.44, 13.22], [-2.88, 5.91, 13.22], [-3.84, 3.77, 14.22], [3.84, 7.23, 14.22], [1.44, 7.9, 14.72], [-1.44, 4.44, 14.72], [0.0, 4.03, 15.72], [0.0, 0.57, 15.72], [-4.31, 5.76, 15.72], [-0.48, 2.3, 15.72], [3.35, 7.09, 16.71], [-3.35, 3.63, 16.71], [-0.96, 4.3, 17.21], [0.96, 7.76, 17.21], [2.4, 7.35, 18.21], [-2.4, 3.89, 18.21], [-1.91, 2.16, 18.21], [-2.88, 5.62, 18.21], [-3.84, 3.48, 19.2], [3.84, 6.95, 19.2], [1.44, 7.62, 19.71], [-1.44, 4.15, 19.71], [0.0, 3.75, 20.7], [0.0, 0.29, 20.7], [-4.31, 5.48, 20.7], [-0.48, 2.02, 20.7], [-1.45, 6.84, 21.72], [-3.36, 3.33, 21.74], [-0.95, 4.01, 22.22], [0.97, 7.51, 22.21], [2.42, 7.07, 23.22], [-2.36, 3.61, 23.27], [-1.89, 1.87, 23.23], [-2.91, 5.31, 23.18], [-3.8, 3.25, 24.28], [-0.99, 6.52, 24.17], [1.46, 7.37, 24.74], [-1.4, 3.88, 24.8], [0.19, 3.38, 25.69], [0.0, 6.9, 25.54], [-4.5, 5.14, 25.85], [-0.58, 1.74, 25.65], [-0.4, 7.04, 27.19], [-3.7, 2.78, 26.84], [-0.65, 6.88, 50.81], [-5.76, 10.54, 50.81], [1.58, 5.25, 50.28], [-6.81, 8.71, 48.8], [0.34, 3.43, 48.6], [2.84, 7.06, 48.6], [-4.41, 12.17, 48.8], [1.59, 5.24, 46.62], [-5.62, 10.49, 46.7], [-0.79, 6.93, 46.69], [2.79, 6.94, 44.62], [0.39, 3.54, 44.62], [-4.41, 12.17, 44.6], [1.59, 5.24, 42.58], [-0.8, 6.98, 42.58], [-5.61, 10.44, 42.58], [-0.81, 1.78, 42.59], [-4.41, 12.17, 40.56], [0.36, 3.51, 40.55], [2.81, 6.98, 40.55], [-5.58, 10.45, 38.47], [-0.83, 6.97, 38.48], [-3.21, 8.71, 38.46], [-2.01, 5.24, 36.44], [2.79, 6.98, 36.44], [0.39, 3.52, 36.44], [0.39, 8.71, 36.44], [-0.81, 1.78, 34.42], [-0.81, 7.01, 34.41], [-5.6, 10.41, 34.4], [0.38, 3.43, 32.3], [2.76, 6.95, 32.38], [0.38, 8.71, 32.38], [-0.83, 1.64, 30.32], [-5.71, 10.35, 30.24], [-0.83, 6.95, 30.47], [1.61, 5.2, 30.3], [-7.04, 8.6, 27.91], [2.75, 6.9, 28.21], [0.13, 3.56, 28.42], [-7.85, 6.88, 50.81], [-3.37, 3.61, 50.81], [-5.61, 5.25, 50.28], [0.38, 8.71, 48.8], [-2.06, 10.36, 48.6], [-4.36, 7.06, 48.6], [-2.01, 5.25, 48.8], [-5.61, 5.24, 46.62], [-3.22, 3.56, 46.7], [-7.99, 6.93, 46.69], [-4.4, 6.94, 44.62], [-2.01, 10.47, 44.62], [-2.01, 5.24, 44.6], [-5.6, 5.24, 42.58], [-8.0, 6.98, 42.58], [-3.21, 3.51, 42.58], [-3.21, 8.71, 42.59], [-2.01, 5.24, 40.56], [-2.04, 10.43, 40.55], [-4.38, 6.98, 40.55], [-3.19, 3.52, 38.47], [-8.02, 6.97, 38.48], [-0.81, 1.78, 38.46], [-4.41, 12.17, 36.44], [-4.41, 6.98, 36.44], [-2.0, 10.44, 36.44], [-6.8, 8.71, 36.44], [-3.21, 8.71, 34.42], [-8.01, 7.01, 34.41], [-3.21, 3.48, 34.4], [-1.98, 10.49, 32.33], [-4.38, 7.04, 32.28], [-6.8, 8.69, 32.31], [-3.19, 8.84, 30.3], [-3.21, 3.49, 30.37], [-7.94, 6.97, 30.25], [-5.57, 5.27, 30.22], [0.41, 8.59, 28.53], [-4.2, 7.07, 28.37], [-1.88, 10.44, 28.07]], "largest_force_eV_per_A": 0.142}, "notes_on_the_results": {"warnings": ["r²SCAN all but closes Sc₂Te₃'s gap, so its edges are less sure.", "The joined cell has rearranged, moving an atom of F in AlF₃ by 2.5 Å, and another search could end elsewhere."]}, "run_times": ["structure search with the learned potential PET-MAD and D3 (272 atoms): 1,365 s on 16 vCPUs (AMD EPYC).", "r²SCAN+rVV10 potentials and edges of a bulk crystal in our DFT code, 2 runs (8 to 20 atoms): 9 to 26 s each on 16 vCPUs (AMD EPYC, Intel Xeon).", "HSE06 band edges of a bulk crystal in our DFT code (8 atoms): 10 s on 16 vCPUs (Intel Xeon).", "HSE06 band edges of a bulk crystal in our DFT code (20 atoms): 36 s on 60 vCPUs (AMD EPYC).", "r²SCAN+rVV10 relaxation of a slab in our DFT code, 7 runs (80 to 272 atoms): 100 to 2,396 s each on 16 vCPUs (AMD EPYC, Intel Xeon).", "r²SCAN+rVV10 single point of a slab in our DFT code, 7 runs (80 to 272 atoms): 94 to 718 s each on 16 vCPUs (AMD EPYC, Intel Xeon)."]}